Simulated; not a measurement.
{"formula": "Cs3AtO4", "space_group": "Imm2", "property": "Bader charges", "method": {"name": "r²SCAN+rVV10, with Bader's analysis of the density", "program": "our DFT code", "known_error": "In our tests on over 100 crystals, our DFT code's and VASP's mean charges of an element differed by 0.01 e in the median, and by about 0.3 e at most, in perchlorates, where our DFT code's match a calculation with all the electrons."}, "notes": ["Sites are numbered by element in the order of the structure's list, and are given only where an element's atoms differ by 0.05 e or more.", "A Bader charge is not an oxidation state: in a salt it's usually smaller, and in an alloy it also counts how the atoms share the space.", "Our own script averages the atoms' charges, and gives any maximum of the density on a bond between two like atoms of a non-metal or metalloid to those atoms.", "The values leave out spin–orbit coupling.", "The remaining notes are on the crystal's structure and ground state.", "Nearly all the compounds of At from which the hull is built are copies of like elements' compounds, so a missing competing phase is likelier than usual.", "Spin–orbit coupling, left out unless a result names it, is strong in At. In our r²SCAN tests it raised four astatides' formation energies by 0.2 eV per At atom, lowered KAtF₄'s by as much, and narrowed the astatides' gaps by up to 0.9 eV.", "The gap in r²SCAN+rVV10 is typically 20 to 30% too narrow, by our tests.", "With spin–orbit coupling a gap in r²SCAN+rVV10 is usually too narrow, so it needn't be nearer the real one than the gap without."], "values": {"mean_charges_e": {"Cs": 0.84, "At": 2.39, "O": -1.23}, "charges_of_unlike_sites_e": {"O1": -1.17, "O2": -1.28}, "mean_basin_volumes_Å3": {"Cs": 35.4, "At": 23.1, "O": 18.1}}, "structure": {"cell": {"a": 6.486, "b": 9.969, "c": 6.239}, "sites": [["Cs", "2a", 0, 0, 0], ["Cs", "4d", 0, 0.2473, 0.4685], ["At", "2b", 0, 0.5, 0.9679], ["O", "4c", 0.2688, 0, 0.6655], ["O", "4d", 0, 0.2939, 0.9464]], "relaxed_in": "r²SCAN+rVV10", "starting_structure": "a guess, made by putting other elements into another crystal's structure, with its cell estimated from like compounds, by learned potentials and a fit to DFT's volumes"}, "ground_state": {"method": "r²SCAN+rVV10", "program": "our DFT code", "energy_above_hull_meV_per_atom": 33, "magnetic_order": "none"}, "run_times": {"this_property": ["Our DFT code, r²SCAN+rVV10 single point with Bader charges (8 atoms, 200 k-points): 52 s on 4 vCPUs (Intel Xeon)."]}}